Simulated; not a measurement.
{"formula": "LaPt2Cu3", "space_group": "Cmmm", "property": "Bader charges", "method": {"name": "r²SCAN, with Bader's analysis of the density", "program": "our DFT code", "known_error": "In our tests on over 100 crystals, our DFT code's and VASP's mean charges of an element differed by 0.01 e in the median, and by about 0.3 e at most, in perchlorates, where our DFT code's match a calculation with all the electrons."}, "notes": ["A Bader charge is not an oxidation state: in a salt it's usually smaller, and in an alloy it also counts how the atoms share the space.", "Our own script averages the atoms' charges, and gives any maximum of the density on a bond between two like atoms of a non-metal or metalloid to those atoms.", "Electrons between the atoms, as in an electride, count as an atom's unless the density has a maximum there.", "The values leave out spin–orbit coupling."], "structure": {"cell": {"a": 5.553, "b": 8.772, "c": 4.068}, "sites": [["La", "2a", 0, 0, 0], ["Pt", "4f", 0.25, 0.25, 0.5], ["Cu", "2c", 0.5, 0, 0.5], ["Cu", "4i", 0, 0.3433, 0]], "relaxed_in": "r²SCAN", "starting_structure": "a guess, made by putting other elements into another crystal's structure, and relaxing or resizing it with learned potentials"}, "values": {"mean_charges_e": {"La": 1.68, "Pt": -0.88, "Cu": 0.03}, "mean_basin_volumes_Å3": {"La": 20.1, "Pt": 21.0, "Cu": 12.3}}, "ground_state": {"method": "r²SCAN", "program": "our DFT code", "energy_above_hull_meV_per_atom": 0, "magnetic_order": "none"}, "run_times": {"this_property": ["Our DFT code, r²SCAN single point with Bader charges (6 atoms, 864 k-points): 21 s on 4 vCPUs (AMD EPYC)."]}}